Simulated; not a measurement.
{"series": "Vacancies, alone or with a guest, diffusing along the Σ3 (111) twin boundary of CoSi (B20)", "what_changes": "the moving element", "about": "These values are gathered from the members' own records, and the series may have further members that aren't given here. A pair of members is compared in the methods that have both. The methods disagree on it if two put it in opposite orders, each by more than any stated margin, and it's otherwise too close to tell if one is within that margin. Signs are counted likewise. A percentage is null where the mean size is within the margin. Agreement between methods doesn't show that they're right.", "quantities": [{"quantity": "migration barrier in the easiest direction, in eV", "methods_and_checks": ["Each migration barrier counts from the lowest state in its own cell, so a boundary that binds the mover can have a higher one than the crystal and still carry more. A migration barrier leaves out the cost of forming the defect. Antisites weren't sought beside a guest, while one of the host's own defects stands for any small group that was found with that atom less or more. Too few measurements could be compared to pass or fail our migration barriers in conducting compounds. The mean error of r²SCAN was 1.56 eV for 3 loosely measured activation energies of guests in films of TiN (205% of their size, with all of ours too high). Such measurements disagree widely, and a film may have open gaps between its grains."], "members": [{"member": "the Si vacancy"}, {"member": "S in place of Co, with one Co vacancy"}, {"member": "S in place of Si, with one Si vacancy"}, {"member": "Cl in place of Co, with one Co vacancy"}, {"member": "Cl in place of Si, with one Si vacancy"}, {"member": "the Co vacancy"}]}, {"quantity": "segregation energy of the lowest state, in eV (negative where it's bound)", "methods_and_checks": [{"for": ["the Si vacancy", "S in place of Si, with one Si vacancy", "Cl in place of Si, with one Si vacancy", "the Co vacancy"], "about": "Each migration barrier counts from the lowest state in its own cell, so a boundary that binds the mover can have a higher one than the crystal and still carry more. A migration barrier leaves out the cost of forming the defect. Antisites weren't sought beside a guest, while one of the host's own defects stands for any small group that was found with that atom less or more. Too few measurements could be compared to pass or fail our migration barriers in conducting compounds. The mean error of r²SCAN was 1.56 eV for 3 loosely measured activation energies of guests in films of TiN (205% of their size, with all of ours too high). Such measurements disagree widely, and a film may have open gaps between its grains. "}, {"for": ["S in place of Co, with one Co vacancy", "Cl in place of Co, with one Co vacancy"], "about": "Each migration barrier counts from the lowest state in its own cell, so a boundary that binds the mover can have a higher one than the crystal and still carry more. A migration barrier leaves out the cost of forming the defect. Antisites weren't sought beside a guest, while one of the host's own defects stands for any small group that was found with that atom less or more. Too few measurements could be compared to pass or fail our migration barriers in conducting compounds. The mean error of r²SCAN was 1.56 eV for 3 loosely measured activation energies of guests in films of TiN (205% of their size, with all of ours too high). Such measurements disagree widely, and a film may have open gaps between its grains. The perfect crystal's energy, from which a segregation energy counts, is corrected to a cell of 432 sites, by r²SCAN's change there, in every method. "}], "members": [{"member": "the Si vacancy"}, {"member": "S in place of Co, with one Co vacancy"}, {"member": "S in place of Si, with one Si vacancy"}, {"member": "Cl in place of Co, with one Co vacancy"}, {"member": "Cl in place of Si, with one Si vacancy"}, {"member": "the Co vacancy"}]}, {"quantity": "migration barrier in the easiest direction less the perfect crystal's, in eV", "methods_and_checks": ["Each migration barrier counts from the lowest state in its own cell, so a boundary that binds the mover can have a higher one than the crystal and still carry more. A migration barrier leaves out the cost of forming the defect. Antisites weren't sought beside a guest, while one of the host's own defects stands for any small group that was found with that atom less or more. Too few measurements could be compared to pass or fail our migration barriers in conducting compounds. The mean error of r²SCAN was 1.56 eV for 3 loosely measured activation energies of guests in films of TiN (205% of their size, with all of ours too high). Such measurements disagree widely, and a film may have open gaps between its grains."], "members": [{"member": "the Si vacancy"}, {"member": "S in place of Co, with one Co vacancy"}, {"member": "S in place of Si, with one Si vacancy"}, {"member": "Cl in place of Co, with one Co vacancy"}, {"member": "Cl in place of Si, with one Si vacancy"}, {"member": "the Co vacancy"}]}, {"quantity": "activation energy of that mover's dilute flux in the easiest direction less the perfect crystal's, in eV (with the segregation energy counted)", "methods_and_checks": [{"for": ["the Si vacancy", "S in place of Si, with one Si vacancy", "Cl in place of Si, with one Si vacancy", "the Co vacancy"], "about": "Each migration barrier counts from the lowest state in its own cell, so a boundary that binds the mover can have a higher one than the crystal and still carry more. A migration barrier leaves out the cost of forming the defect. Antisites weren't sought beside a guest, while one of the host's own defects stands for any small group that was found with that atom less or more. Too few measurements could be compared to pass or fail our migration barriers in conducting compounds. The mean error of r²SCAN was 1.56 eV for 3 loosely measured activation energies of guests in films of TiN (205% of their size, with all of ours too high). Such measurements disagree widely, and a film may have open gaps between its grains. "}, {"for": ["S in place of Co, with one Co vacancy", "Cl in place of Co, with one Co vacancy"], "about": "Each migration barrier counts from the lowest state in its own cell, so a boundary that binds the mover can have a higher one than the crystal and still carry more. A migration barrier leaves out the cost of forming the defect. Antisites weren't sought beside a guest, while one of the host's own defects stands for any small group that was found with that atom less or more. Too few measurements could be compared to pass or fail our migration barriers in conducting compounds. The mean error of r²SCAN was 1.56 eV for 3 loosely measured activation energies of guests in films of TiN (205% of their size, with all of ours too high). Such measurements disagree widely, and a film may have open gaps between its grains. The perfect crystal's energy, from which a segregation energy counts, is corrected to a cell of 432 sites, by r²SCAN's change there, in every method. "}], "members": [{"member": "the Si vacancy"}, {"member": "S in place of Co, with one Co vacancy"}, {"member": "S in place of Si, with one Si vacancy"}, {"member": "Cl in place of Co, with one Co vacancy"}, {"member": "Cl in place of Si, with one Si vacancy"}, {"member": "the Co vacancy"}]}]}